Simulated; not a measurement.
{"formula": "FrPt2Se3", "space_group": "R-3m", "property": "orbital make-up of the electronic states", "method": {"name": "r²SCAN+rVV10, with Löwdin's projections of the states", "program": "our DFT code", "known_error": "In our tests on 61 crystals, our DFT code and VASP agreed within 0.05 eV on a centre and 1 point on a share nine times in ten, but another choice of orbitals often changes a share by 10 to 60% of itself, and typically moves a centre by 0.1 eV, or by 0.3 for an early metal's d and 0.7 for a metal's p."}, "notes": ["Our DFT code projects the states on free atoms' orbitals, made orthogonal by Löwdin's method, and our own script averages over energy, so counts and shares are approximate.", "A shell's centre is the mean energy of the middle 80% of its filled states, over all its element's atoms, and its marks are the means around their 10% and 90% points. Its count includes its share of the bonds, so a formally empty shell has one too.", "Energies are from the valence-band top, and states are counted down to −12 eV, or −17 for Se 4p. A shell may have gaps between its marks, so its centre is a mean and needn't be a level. Weight in a distant band can pull a mark far out, and the centre too.", "The shares of the highest filled and the lowest empty state are means over any states that are degenerate with them. Those within 0.3 eV can differ, since a flatter band nearby can outweigh that state.", "The rest of the states lies in shells that aren't named, such as most elements' outer s, or in no orbital, as between the atoms. Most metals' empty p shells aren't projected on, so their neighbours' counts and shares take in part of that weight.", "These states are calculated without spin–orbit coupling, which would split Pt 5d and Se 4p.", "The remaining notes are on the crystal's structure and ground state.", "Nearly all the compounds of Fr from which the hull is built are copies of like elements' compounds, so a missing competing phase is likelier than usual.", "The gap in r²SCAN+rVV10 is typically 20 to 30% too narrow, by our tests.", "With spin–orbit coupling a gap in r²SCAN+rVV10 is usually too narrow, so it needn't be nearer the real one than the gap without."], "structure": {"cell": {"a": 7.403, "c": 21.674}, "sites": [["Fr", "6c", 0, 0, 0.1999], ["Pt", "3a", 0, 0, 0], ["Pt", "9e", 0.5, 0, 0], ["Se", "18h", 0.1625, 0.8375, 0.6089]], "relaxed_in": "r²SCAN+rVV10", "starting_structure": "a guess, made by putting other elements into another crystal's structure, with its cell estimated from like compounds, by learned potentials and a fit to DFT's volumes"}, "values": {"filled_shells": {"Pt 5d": {"electrons_per_atom": 8.7, "centre_eV": -2.48, "lower_mark_eV": -5.0, "upper_mark_eV": -0.6}, "Se 4p": {"electrons_per_atom": 4.5, "centre_eV": -2.96, "lower_mark_eV": -5.5, "upper_mark_eV": -0.3}}, "shares_within_0.3_eV_of_the_valence_band_top_percent": {"Se 4p": 58, "Pt 5d": 38, "the rest": 4}, "shares_within_0.3_eV_of_the_conduction_band_bottom_percent": {"Se 4p": 56, "Pt 5d": 34, "the rest": 10}, "shares_of_the_highest_filled_state_percent": {"Se 4p": 63, "Pt 5d": 35, "the rest": 2}, "shares_of_the_lowest_empty_state_percent": {"Se 4p": 53, "Pt 5d": 36, "the rest": 11}}, "ground_state": {"method": "r²SCAN+rVV10", "program": "our DFT code", "energy_above_hull_meV_per_atom": 0, "magnetic_order": "none"}, "run_times": {"this_property": ["Our DFT code, r²SCAN+rVV10 single point with density of states (12 atoms, 4×4×4 k-mesh, 9×9×9 k-mesh for the density of states): 22 s on 16 vCPUs (AMD EPYC)."]}}